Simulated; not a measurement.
{"formula": "Y4Ti3GeO14", "space_group": "R-3m", "property": "band gap", "method": {"name": "HSE06, without phonons or spin–orbit coupling, but for the values that name the coupling", "program": "dft"}, "notes": ["Coordinates of k are in the reciprocal axes of the conventional cell."], "structure": {"cell": {"a": 7.116, "c": 17.373}, "sites": [["Y", "3a", 0, 0, 0], ["Y", "9d", 0.5, 0, 0.5], ["Ti", "9e", 0.5, 0, 0], ["Ge", "3b", 0, 0, 0.5], ["O", "6c", 0, 0, 0.1255], ["O", "18h", 0.132, 0.868, 0.4435], ["O", "18h", 0.1362, 0.8638, 0.6949]], "relaxed_in": "r²SCAN", "starting_structure": "a guess, made by putting other elements into another crystal's structure, and relaxing or resizing it with learned potentials"}, "values": {"band_gap_eV": 4.49, "gap_type": "indirect", "valence_top_at": "zone-boundary point k = (0, 0.5, 1)", "conduction_bottom_at": "Γ", "least_direct_gap_eV": 4.7, "least_direct_gap_at": "Γ", "band_gap_with_spin_orbit_eV": 4.49}, "ground_state": {"method": "r²SCAN", "program": "dft", "energy_above_hull_meV_per_atom": 6, "band_gap_eV": 3.24, "magnetic_order": "none"}, "notes_on_the_results": {"notes": ["Spin–orbit coupling doesn't change the gap in r²SCAN on this structure, and so is taken not to change HSE06's."], "on_the_method": {"known_error": "In our tests on 35 oxides of early transition metals to which it gave over 4 eV, HSE06's gap was always wider than the measured one, mostly an edge of absorption, by 1.0 eV on average."}}, "run_times": {"this_property": ["HSE06 single point with band energies (22 atoms, 3×3×3 k-mesh, bands at 3 k-points): 18 s on 16 vCPUs (AMD EPYC).", "r²SCAN+SOC single point with band energies (22 atoms, 50 k-points, with a search for the band edges over many further k-points): 19 s on 16 vCPUs (AMD EPYC).", "Together these used 9.9 vCPU-minutes.", "Of these, the runs added for a study of the band edges with spin–orbit coupling (methods run: r²SCAN+SOC) used 5.1 vCPU-minutes.", "A calculation may also rest on runs that weren't added for it."]}}